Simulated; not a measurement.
{"reaction": "Ru(PhEt) + N2O → RuO(PhEt) + N2", "what": "Oxidation in the gas: N2O gives its O to the metal.", "abbreviations": {"PhEt": "ethylbenzene, C8H10"}, "about": "One reaction of two uncharged molecules in the gas. The first is a precursor for atomic layer or chemical vapour deposition, a fragment of one or the product of its earlier exchanges, and the other a co-reactant, etchant, by-product or radical that it may meet. Such reactions run where doses overlap, and are only analogues of those on a surface. The reaction was listed by rule, so the same pair may react faster in another way, and its molecules may never have been made. Each is taken as a monomer, though some, such as BH3 and many of Al's, dimerise. Formulas show which atoms are joined, and no multiple bonds.", "method": {"program": "PySCF 2.15.1, in Gaussian basis sets with density fitting. Elements beyond Kr have scalar-relativistic core potentials, and lighter ones no relativity.", "search": "The learned potential OrbMol-v2 searched each molecule's shapes, conformers and spins. It sought the path from random guesses with the bonds half made, and by drawing the free molecules together, and followed each saddle down on both sides. Isomers of one complex are taken to interconvert freely.", "structures": "The lowest few forms of each molecule and the lowest path's saddles were relaxed in ωB97X-D3(BJ), in def2-TZVP with def2-SVP on C and H. So were that path's intermediates, and the reactants' complex and the deepest one where the potential binds them by over 34 kJ/mol, in one whole spin. That functional also gave the harmonic vibrations (by finite differences), the dipoles, the Mayer bond orders and the Hirshfeld charges, whose free atoms are spherical, spin-restricted Hartree–Fock ones. A structure that is marked as repeated is ωB97X-V's instead, as are its vibrations.", "energies": "Single points on those structures in def2-TZVPD, with no counterpoise correction. ωB97M-V is the main method, and each molecule has the spin that is lowest in it. Open shells are unrestricted, and so is a singlet saddle, pair's complex or molecule with a partly filled d shell, where ωB97X-D3(BJ) finds that lower. Those states were tested for stability only in that functional, from which the others start. The d⁰ molecules of Cr, Ru and Os were tested too, unless a doubt says otherwise, but are taken as open shells only where all four functionals prefer that by 8 kJ/mol or more, since exact exchange favours it. Other singlet molecules are restricted and untested. r²SCAN has no exact exchange, and usually puts barriers too low. Spin–orbit coupling is left out, but for the levels of free O, OH and halogen atoms, which are from separate first-order PBE0 runs in our DFT code.", "thermal_terms": "Ideal gases at 1 bar, of rigid rotors with unscaled harmonic vibrations, each in one conformer. The entropy of modes under about 100 cm⁻¹ is damped by Grimme's formula. All the methods share these terms.", "rates": "Transition-state theory from the free reactants over each saddle, with Eckart's tunnelling. That is in series with their meeting, as hard spheres 5 Å across, and with the products' parting, by detailed balance with such a meeting (or for a single product, with its falling apart at kT/h). They're forward rates, in the limit of high pressure, with any complex in a steady state. An error of 10 kJ/mol changes one eightfold at 300 °C. The shared entropies' error can be tenfold too, and isn't in the spread."}, "known_errors": ["Against measurements on small molecules, ωB97M-V missed three of our five marks. Its reaction enthalpies are off by 7 kJ/mol on average (8%) in 27 cases with no transition metal, which passed, and by 20 (24%) in 14 with one, which missed. Its 16 rates of abstraction are off threefold on average, which passed. Its 12 other rates are off twentyfold, and their changes between like cases by 106%, which missed. The worst are its only two of transition metals: Ti(NMe2)4 with NH3 is ten million times too slow, for no known reason, and Fe(CO)4 with H2, which changes spin, 20,000 times too fast. Its 20 activation energies are off by 7 kJ/mol (42%), which missed. In that order CCSD(T), which lacks that Ti case, is off by 6%, 16%, elevenfold, eightfold and 21%. Four more cases have no calculated rate. Nearly all the rates are of silanes and germanes, and none is of Mo, W, Ru, Rh or Ir, nor of an exchange between centres, a silylation, an addition to an oxo or a transfer of O.", "In 47 random cases with a rate, most of them small, a separate search from other random starts gave one over ten times higher in 1 (2%), by 300,000 times, and over ten times lower in 2.", "DFT refines only the potential's lowest saddle for a stage, unless that fails. "], "molecules": {"Ru(PhEt)": {"repeated": "So it was repeated in ωB97X-V, which gave any structure and vibrations here. ", "spin": "triplet", "other_spins_over_it_kJ_mol": {"singlet, as one determinant that mixes spins (⟨S²⟩ is 1.01 in ωB97M-V), so the pure spin's gap can be twice this": {"ωB97M-V": 33.5, "PW6B95-D3(BJ)": 30.1, "PBE0-D3(BJ)": 32.8, "r²SCAN-D4": 36.8}}, "charges_e": ["Ru +0.20"], "dipole_D": 0.59, "symmetry_number": 1}, "N2O": {"spin": "singlet", "reacting_bonds": ["N–O 1.18 Å, order 1.74"], "charges_e": ["N +0.22"], "dipole_D": 0.16, "symmetry_number": 1}, "RuO(PhEt)": {"spin": "singlet", "reacting_bonds": ["Ru–O 1.71 Å, order 1.80"], "charges_e": ["Ru +0.35"], "dipole_D": 5.25, "symmetry_number": 1}, "N2": {"spin": "singlet", "dipole_D": 0.0, "symmetry_number": 2}}, "reaction_enthalpy_at_298_K_kJ_mol": {"ωB97M-V": -338.8, "PW6B95-D3(BJ)": -321.8, "PBE0-D3(BJ)": -300.4, "r²SCAN-D4": -334.9, "range": "38.4 kJ/mol, 12% of their mean size", "signs": "agree"}, "of_which_zero_point_kJ_mol": -0.7, "reaction_entropy_at_298_K_J_mol_K": -13.2, "ωB97M-V_reaction_free_energy_at_1_bar_kJ_mol": {"100 °C": -333.6, "200 °C": -331.9, "300 °C": -330.2, "400 °C": -328.5}, "paths": [{"whole_spin": "singlet", "tries": 224, "path": "The lowest found. A lower one may exist.", "stages": [{"saddle_between": "the reactants' complex and the products' complex, by descents in DFT", "imaginary_mode_cm-1": "118i", "enthalpy_over_the_free_reactants_at_298_K_kJ_mol": {"ωB97M-V": -13.7, "PW6B95-D3(BJ)": -17.2, "PBE0-D3(BJ)": -23.4, "r²SCAN-D4": -55.2, "range": "41.5 kJ/mol, 152% of their mean size", "signs": "agree"}, "of_which_zero_point_kJ_mol": 3.4, "entropy_at_298_K_J_mol_K": -169.9, "parting": ["N–O 1.24 Å, order 1.55"], "forming": ["Ru–O 3.24 Å, order 0.15"], "other_bonds_between_the_two": ["Ru–N 1.82 Å, order 1.23", "Ru–N 2.74 Å, order 0.19"], "charge_on_the_first_reactants_atoms_e": 0.55, "structure_Å": "Ru 0.00 0.00 0.00; C -0.45 1.81 -4.14; H 0.38 2.54 -4.09; H -0.10 0.93 -4.69; H -1.27 2.27 -4.71; C -0.92 1.43 -2.73; H -1.30 2.32 -2.19; H -1.77 0.73 -2.79; C 0.18 0.80 -1.92; C 0.40 -0.62 -1.97; H -0.27 -1.24 -2.58; C 1.45 -1.24 -1.23; H 1.58 -2.32 -1.26; C 2.22 -0.45 -0.36; H 2.94 -0.92 0.31; C 2.00 0.96 -0.26; H 2.56 1.54 0.47; C 1.00 1.58 -1.06; H 0.82 2.66 -0.95; N -1.79 0.23 0.26; N -2.36 0.14 1.39; O -2.10 0.98 2.26"}]}, {"whole_spin": "triplet", "tries": 888, "path": "The lowest found. A lower one may exist.", "stages": [{"saddle_between": "the reactants' complex and an intermediate with both the old and the new bonds, by descents on the potential, whose saddle is like this one", "imaginary_mode_cm-1": "67i", "enthalpy_over_the_free_reactants_at_298_K_kJ_mol": {"ωB97M-V": -14.0, "PW6B95-D3(BJ)": -19.0, "PBE0-D3(BJ)": -25.1, "r²SCAN-D4": -45.8, "range": "31.8 kJ/mol, 122% of their mean size", "signs": "agree"}, "of_which_zero_point_kJ_mol": 3.5, "entropy_at_298_K_J_mol_K": -160.8, "parting": ["N–O 1.24 Å, order 1.51"], "forming": ["Ru–O 3.21 Å, order 0.09"], "other_bonds_between_the_two": ["Ru–N 2.05 Å, order 0.56"], "charge_on_the_first_reactants_atoms_e": 0.45, "spin_on_them": 1.11, "structure_Å": "Ru 0.00 0.00 0.00; C -1.94 -0.57 -3.24; H -2.88 -1.07 -2.97; H -1.95 -0.42 -4.33; H -1.92 0.42 -2.76; C -0.72 -1.40 -2.84; H -0.78 -2.41 -3.28; H 0.19 -0.94 -3.26; C -0.50 -1.55 -1.35; C -1.58 -1.49 -0.41; H -2.60 -1.33 -0.76; C -1.30 -1.54 0.97; H -2.11 -1.39 1.69; C 0.03 -1.71 1.45; H 0.23 -1.69 2.52; C 1.10 -1.87 0.53; H 2.13 -2.00 0.89; C 0.84 -1.76 -0.86; H 1.67 -1.79 -1.57; N 0.60 1.36 -1.41; N -0.13 2.28 -1.61; O -1.24 2.68 -1.24"}, {"saddle_between": "an intermediate with both the old and the new bonds and the products' complex, by descents on the potential, whose saddle is like this one", "imaginary_mode_cm-1": "618i", "enthalpy_over_the_free_reactants_at_298_K_kJ_mol": {"ωB97M-V": -79.9, "PW6B95-D3(BJ)": -71.0, "PBE0-D3(BJ)": -65.3, "r²SCAN-D4": -103.0, "range": "37.7 kJ/mol, 47% of their mean size", "signs": "agree"}, "of_which_zero_point_kJ_mol": -3.2, "entropy_at_298_K_J_mol_K": -149.8, "parting": ["N–O 1.55 Å, order 0.76"], "forming": ["Ru–O 1.98 Å, order 0.65"], "other_bonds_between_the_two": ["Ru–N 2.24 Å, order 0.38"], "charge_on_the_first_reactants_atoms_e": 0.36, "spin_on_them": 1.03, "structure_Å": "Ru 0.00 0.00 0.00; C -1.82 1.48 -2.86; H -2.18 0.56 -3.34; H -2.20 1.51 -1.83; H -2.26 2.33 -3.42; C -0.30 1.57 -2.87; H 0.09 1.52 -3.91; H 0.01 2.56 -2.48; C 0.41 0.51 -2.06; C -0.02 -0.85 -2.07; H -0.88 -1.15 -2.68; C 0.58 -1.78 -1.19; H 0.18 -2.79 -1.11; C 1.69 -1.40 -0.38; H 2.11 -2.12 0.33; C 2.20 -0.08 -0.44; H 3.04 0.21 0.19; C 1.53 0.87 -1.24; H 1.86 1.92 -1.22; N -1.17 -0.49 1.84; N -1.64 0.56 1.79; O -1.18 1.47 0.63"}], "lowest_complexes_found": [{"what": "the products' complex", "enthalpy_over_the_free_reactants_at_298_K_kJ_mol": {"ωB97M-V": -296.0, "PW6B95-D3(BJ)": -294.2, "PBE0-D3(BJ)": -284.0, "r²SCAN-D4": -332.3, "range": "48.3 kJ/mol, 16% of their mean size", "signs": "agree"}, "entropy_at_298_K_J_mol_K": -131.5, "parting": ["N–O 2.69 Å, order 0.00"], "forming": ["Ru–O 1.77 Å, order 1.50"], "other_bonds_between_the_two": ["Ru–N 2.07 Å, order 0.40"], "charge_on_the_first_reactants_atoms_e": 0.36, "spin_on_them": 1.13}, {"what": "a partly reacted form", "enthalpy_over_the_free_reactants_at_298_K_kJ_mol": {"ωB97M-V": -80.2, "PW6B95-D3(BJ)": -72.7, "PBE0-D3(BJ)": -72.2, "r²SCAN-D4": -98.2, "range": "26.0 kJ/mol, 32% of their mean size", "signs": "agree"}, "entropy_at_298_K_J_mol_K": -152.1, "parting": ["N–O 1.35 Å, order 1.07"], "forming": ["Ru–O 2.07 Å, order 0.49"], "other_bonds_between_the_two": ["Ru–N 2.21 Å, order 0.42"], "charge_on_the_first_reactants_atoms_e": 0.38, "spin_on_them": 1.03}, {"what": "the reactants' complex", "enthalpy_over_the_free_reactants_at_298_K_kJ_mol": {"ωB97M-V": -71.1, "PW6B95-D3(BJ)": -77.0, "PBE0-D3(BJ)": -86.7, "r²SCAN-D4": -116.6, "range": "45.5 kJ/mol, 52% of their mean size", "signs": "agree"}, "entropy_at_298_K_J_mol_K": -149.3, "parting": ["N–O 1.22 Å, order 1.54"], "forming": ["Ru–O 3.08 Å, order 0.11"], "other_bonds_between_the_two": ["Ru–N 2.03 Å, order 0.86", "Ru–N 1.99 Å, order 0.61"], "charge_on_the_first_reactants_atoms_e": 0.42, "spin_on_them": 1.68}]}], "rates": {"whole_spin": "triplet", "°C": [100, 200, 300, 400], "log10_rate_constant_cm3_per_molecule_and_s": {"ωB97M-V": [-12.9, -13.2, -13.4, -13.5], "PW6B95-D3(BJ)": [-12.2, -12.7, -12.9, -13.1], "PBE0-D3(BJ)": [-11.4, -12.0, -12.4, -12.6], "r²SCAN-D4": [-9.5, -9.9, -10.5, -11.0], "range": [3.4, 3.3, 2.9, 2.5]}, "ωB97M-V_log10_chance_per_collision": [-3.5, -3.8, -4.0, -4.2], "ωB97M-V_limited_at_300_°C_by": "a saddle", "ωB97M-V_tunnelling_factor_at_the_highest_saddle": [1.0, 1.0, 1.0, 1.0]}, "doubts": ["N2O's saddles are easily missed. In 49 such reactions of carbonyls, half as many tries again raised three rates (6%) by two to six powers of ten, so a far faster path may exist.", "Some of these results are doubtful; see the notes after them."], "notes_on_the_results": {"doubts": ["DFT didn't confirm the potential's lowest saddle for a stage of the singlet path, so the one given is from its next, which was up to 39 kJ/mol higher.", "DFT didn't confirm the potential's lowest saddle for a stage of the triplet path, so the one given is from its next, which was up to 39 kJ/mol higher.", "The rate is the triplet path's, which the products in their lowest spins can reach only by a change of spin. That crossing wasn't calculated, and can make it far slower, unless they can first form in that spin at little cost.", "Its highest saddle lies below the free reactants in electronic energy, where transition-state theory overstates the rate. No barrier was sought on the way into the complex before it."]}, "run_times": ["search over shapes, conformers and spins, with the learned potential OrbMol-v2, 4 runs (2 to 20 atoms): 12 to 181 s each on 4 vCPUs (AMD EPYC, Intel Xeon).", "ωB97X-D3(BJ) relaxations and vibrations, and single points in four functionals, in PySCF (19 atoms): 3,535 s on 16 vCPUs (Intel Xeon).", "ωB97X-D3(BJ) relaxations and vibrations, and single points in four functionals, in PySCF, 2 runs (2 to 3 atoms): 9 to 39 s each on 4 vCPUs (AMD EPYC).", "ωB97X-D3(BJ) relaxations and vibrations, and single points in four functionals, in PySCF (20 atoms): 3,678 s on 8 vCPUs (AMD EPYC).", "search for a reaction's path, with the learned potential OrbMol-v2, 4 runs (22 atoms): 1,293 to 2,062 s each on 16 vCPUs (AMD EPYC, Intel Xeon).", "ωB97X-D3(BJ) saddle search and vibrations, and single points in four functionals, in PySCF, 3 runs (22 atoms): 4,370 to 13,870 s each on 16 vCPUs (AMD EPYC).", "ωB97X-D3(BJ) relaxation of a complex, its vibrations, and single points in four functionals, in PySCF, 3 runs (22 atoms): 2,854 to 3,491 s each on 16 vCPUs (AMD EPYC, Intel Xeon).", "ωB97X-V relaxations and vibrations, and single points in four functionals, in PySCF (19 atoms): 1,352 s on 32 vCPUs (AMD EPYC)."]}